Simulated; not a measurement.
{"material": "Im-3m Nb(110) on F-43m AlP(110)", "family": "metals on semiconductors and insulators", "design": {"substrate": "AlP", "film": "Nb", "fit": 1}, "method": "One abrupt interface between two stoichiometric slabs in vacuum, at 0 K, with the film strained to the substrate. Indices are on the axes of each space group's standard setting. Each crystal was relaxed beforehand in r²SCAN+rVV10 in VASP. The learned potential PET-MAD ranked its faces and endings, and with D3 chose the arrangement, and but for magnetic metals and some other magnets set the film's thinning and inner displacements and each slab's far face, which DFT holds as they are. r²SCAN+rVV10 in our DFT code (PAW, 480 eV, dipole correction) relaxed up to 6 Å on each side of the interface, and the same atoms of each slab alone, for up to three pairs of endings. The values are those of the pair with the highest work of separation less the cost of its two cuts, which is the potential's less what the bare slabs gain in DFT. Band edges are those of the unstrained bulk crystals in HSE06, plus any spin–orbit shift from r²SCAN in VASP, lined up by the atoms' potentials in each slab's middle, and followed to the interface along any field there.", "check_against_measurements": {"summary": "The barriers were compared with published measurements on 249 pairs, whatever face was measured and with a pair's two barriers related by its measured gap, and were 0.45 eV off for electrons and 0.53 for holes (root mean square), with the largest misses on wide gaps. Their differences between two substrates under one metal beat predicting none, though for electrons only narrowly without the gaps of over 5 eV, but those between two metals on one substrate didn't: they were 0.44 eV off against 0.38, though 70% of those measured at 0.2 eV or more had the right sign. The works were compared with those of 62 pairs, mostly from liquid drops on ceramics or glass and then raised by 28% (the median by which the solid metals' calculated surface energies exceed their liquids' measured surface tensions), and were 0.76 J/m² too high on average, most of all on nitrides, SiC and diamond, and their differences were worse than predicting none (1.04 against 0.54 J/m²). The dipole is unchecked. Where two metals' barriers were calculated to differ by 0.65 eV or more, the measured difference was typically a third of that, so a ranking of metals is the calculation's, and may not hold in real contacts. The 25 electron barriers that were calculated at 0.6 eV or less, with 1.5 eV or more for holes, were 0.5 eV too low on average. About a fifth of the library was added after this comparison: most of its magnets, ordered alloys and semimetals, every crystal of over 24 atoms, and those with Pr, Nd or a noble gas. Eleven electron barriers with those metals, seven of them Cr's, were then 0.77 eV off, or 0.43 without Cr on BN, which was 2.2 eV too low. Three more were stopped unfinished.", "properties": {"electron barrier": {"bar": "missed, with an error in a change of substrate of 0.63 eV, against a bar of 0.40 and 1.31 for predicting no change", "least_change_taken_as_resolved": "0.65 eV"}, "hole barrier": {"bar": "missed, with an error in a change of substrate of 0.80 eV, against a bar of 0.40 and 1.71 for predicting no change", "least_change_taken_as_resolved": "0.8 eV"}}, "failed": {"a barrier's change between two metals on one substrate": "an error of 0.44 eV, against a bar of 0.40 and 0.38 for predicting no change", "work of separation": "an error in a change of 1.04 J/m², against a bar of 0.45 and 0.54 for predicting no change"}}, "known_limit": "Against measurements of liquid metals on crystals with a gap, this method's works of separation did worse than predicting no change. They are those of ideal, clean faces, and can be many times the measured ones, above all on diamond, SiC and nitrides. Our DFT code often warns that a k-mesh, which is shifted off Γ, lacks the crystal's symmetry. For 107 bulk crystals with that warning, the HSE06 gaps were within 0.1 eV of VASP's. Its effect on the slabs is untested.", "warnings": ["Nothing tests how far the two crystals would react in time, or whether this interface could be grown. Other faces, endings or oxygen contents can give very different values."], "caution": "Some of these results are doubtful; see the notes after them.", "substrate": {"formula": "AlP", "space_group": "F-43m", "lattice_lengths_A": [5.464, 5.464, 5.464], "face": "(110)", "cells_in_the_ending": 1, "outer_planes_before_relaxing": "AlP, AlP at 1.9 Å", "on_the_relaxed_bare_face": "each element's outermost atom lies at a depth of 0.0 Å for P and 0.6 Å for Al", "hse06_gap_eV": 2.27, "r2scan_rvv10_gap_without_spin_orbit_coupling_eV": 1.86, "spin_orbit_coupling_included": false, "bare_ionisation_energy_eV": 6.29, "bare_electron_affinity_eV": 4.03}, "film": {"formula": "Nb", "space_group": "Im-3m", "lattice_lengths_A": [3.294, 3.294, 3.294], "face": "(110)", "cells_in_the_ending": 1, "outer_planes_before_relaxing": "Nb, Nb at 2.3 Å", "note": "The lattice lengths are the unstrained crystal's, and the bare levels the strained film's.", "bare_work_function_eV": 4.7}, "fit": "11 cells of Nb(110) on 4 of AlP(110), with [1-13] along [001], in 84.4 Å² and 135 atoms; the film is strained by +0.0% and +0.0% in the plane and +0.0% along its normal", "values": {"electron_barrier_eV": 0.48, "hole_barrier_eV": 1.78, "work_of_separation_J_per_m2": 2.77, "shortest_distance_across_A": 2.43, "interface_dipole_eV": 0.19}, "standard_errors": {}, "definitions": {"electron_barrier_eV": "The substrate's conduction edge less the Fermi level.", "hole_barrier_eV": "The Fermi level less the substrate's valence edge.", "work_of_separation_J_per_m2": "The energy to part the interface into two relaxed slabs, with the film still strained.", "shortest_distance_across_A": "The shortest distance between an atom of the substrate and one of the film.", "interface_dipole_eV": "How far joining raises the film's levels against the substrate's, from where a common vacuum level puts them."}, "search": ["the learned potential PET-MAD, with D3's dispersion, relaxed 32 placings, and has a work of separation of 2.64 J/m² for this one", "AlP ends, before relaxing and in one cell of its face, in AlP, AlP at 1.9 Å"], "other_endings": [], "bonding": "shortest distance across 2.43 Å (Nb–P, the film's atom first); contacts within 1.17 times their covalent radii and 0.7 Å of both atoms' shortest: Nb–P 16.6 per nm² at 2.43–2.99 Å, Nb–Al 15.4 per nm² at 2.57–3.15 Å", "structure": {"cell_A": [[0.0, 5.464, 0.0], [-15.453, 0.0, 0.0], [0.0, 0.0, 43.2]], "symbols": "Al P Al P Al P Al P Al P Al P Al P Al P Al P Al P Al P Al P Al P Al P Al P Al P Al P Al P Al P Al P Al P Al P Al P Al P Al P Al P Al P Al P Al P Al P Al P Al P Al P Al P Al P Al P Al P Al P Al P Al P Nb Nb Nb Nb Nb Nb Nb Nb Nb Nb Nb Nb Nb Nb Nb Nb Nb Nb Nb Nb Nb Nb Nb Nb Nb Nb Nb Nb Nb Nb Nb Nb Nb Nb Nb Nb Nb Nb Nb Nb Nb Nb Nb Nb Nb Nb Nb Nb Nb Nb Nb Nb Nb Nb Nb", "substrate_atoms": 80, "positions_from_the_learned_potential_A": [[-9.66, 2.33, 7.74], [-11.6, 1.22, 7.13], [-11.59, 0.0, 9.15], [-9.66, 4.1, 9.25], [-9.66, 2.72, 11.18], [-11.59, 1.34, 11.15], [-11.59, 0.0, 13.09], [-9.66, 4.1, 13.09], [-9.66, 2.73, 15.02], [-11.59, 1.37, 15.02], [-11.59, 0.0, 16.96], [-9.66, 4.1, 16.96], [-9.66, 2.73, 18.89], [-11.59, 1.37, 18.89], [-11.59, 5.43, 20.8], [-9.66, 4.04, 20.91], [-9.57, 2.54, 22.79], [-11.63, 1.34, 22.72], [-11.93, 0.21, 24.74], [-9.13, 3.0, 25.09], [-5.8, 2.33, 7.74], [-7.73, 1.22, 7.13], [-7.73, 0.0, 9.15], [-5.8, 4.1, 9.25], [-5.79, 2.72, 11.18], [-7.73, 1.34, 11.15], [-7.73, 0.0, 13.09], [-5.8, 4.1, 13.09], [-5.8, 2.73, 15.02], [-7.73, 1.37, 15.02], [-7.73, 0.0, 16.96], [-5.8, 4.1, 16.96], [-5.8, 2.73, 18.89], [-7.73, 1.37, 18.89], [-7.72, 5.39, 20.75], [-5.79, 4.07, 20.81], [-5.82, 2.72, 22.74], [-7.66, 1.17, 22.72], [-7.8, 5.34, 24.75], [-5.62, 4.11, 24.69], [-1.94, 2.33, 7.74], [-3.87, 1.22, 7.13], [-3.86, 0.0, 9.15], [-1.93, 4.1, 9.25], [-1.93, 2.72, 11.18], [-3.86, 1.34, 11.15], [-3.86, 0.0, 13.09], [-1.93, 4.1, 13.09], [-1.93, 2.73, 15.02], [-3.86, 1.37, 15.02], [-3.86, 0.0, 16.96], [-1.93, 4.1, 16.96], [-1.93, 2.73, 18.89], [-3.86, 1.37, 18.89], [-3.88, 0.01, 20.77], [-1.94, 4.17, 20.79], [-1.94, 2.92, 22.74], [-3.82, 1.48, 22.61], [-3.87, 0.34, 24.61], [-1.89, 4.03, 24.94], [-13.53, 2.33, 7.74], [-0.0, 1.22, 7.13], [-0.0, 0.0, 9.15], [-13.52, 4.1, 9.25], [-13.52, 2.72, 11.18], [-15.45, 1.34, 11.15], [0.0, 0.0, 13.09], [-13.52, 4.1, 13.09], [-13.52, 2.73, 15.02], [0.0, 1.37, 15.02], [0.0, 0.0, 16.96], [-13.52, 4.1, 16.96], [-13.52, 2.73, 18.89], [0.0, 1.37, 18.89], [-0.01, 0.03, 20.8], [-13.54, 4.11, 20.85], [-13.55, 2.78, 22.82], [-0.07, 1.48, 22.66], [-0.71, 0.84, 24.79], [-13.6, 3.81, 24.95], [-4.13, 3.16, 36.07], [-4.83, 4.66, 33.84], [-4.13, 3.17, 31.5], [-4.84, 4.62, 29.08], [-4.15, 3.05, 26.6], [-6.94, 3.66, 36.07], [-7.64, 5.15, 33.84], [-6.94, 3.66, 31.5], [-7.62, 5.19, 29.19], [-6.99, 3.66, 26.81], [-5.54, 0.68, 36.07], [-6.24, 2.17, 33.84], [-5.54, 0.68, 31.5], [-6.22, 2.17, 29.13], [-5.57, 0.58, 26.77], [-9.75, 4.16, 36.07], [-10.45, 0.19, 33.84], [-9.75, 4.16, 31.5], [-10.46, 0.29, 29.23], [-9.8, 4.5, 26.89], [-8.35, 1.18, 36.07], [-9.05, 2.67, 33.84], [-8.35, 1.18, 31.5], [-9.04, 2.76, 29.19], [-8.4, 1.37, 26.9], [-12.56, 4.65, 36.07], [-13.26, 0.68, 33.84], [-12.56, 4.66, 31.5], [-13.29, 0.7, 29.2], [-12.51, 4.71, 27.05], [-11.15, 1.67, 36.07], [-11.86, 3.17, 33.84], [-11.16, 1.68, 31.5], [-11.84, 3.17, 29.2], [-11.14, 1.9, 26.81], [-15.37, 5.15, 36.07], [-0.62, 1.18, 33.84], [-15.37, 5.15, 31.5], [-0.62, 1.07, 29.18], [-15.27, 4.88, 26.76], [-13.96, 2.17, 36.07], [-14.67, 3.66, 33.84], [-13.97, 2.17, 31.5], [-14.65, 3.59, 29.13], [-13.92, 2.02, 26.76], [-2.73, 0.18, 36.07], [-3.43, 1.68, 33.84], [-2.73, 0.19, 31.5], [-3.46, 1.64, 29.13], [-2.65, 0.08, 26.92], [-1.32, 2.67, 36.07], [-2.02, 4.16, 33.84], [-1.32, 2.67, 31.5], [-2.03, 4.07, 29.16], [-1.28, 2.49, 26.87]], "relaxed_positions_A": [[-9.66, 2.33, 7.74], [-11.6, 1.22, 7.13], [-11.59, 0.0, 9.15], [-9.66, 4.1, 9.25], [-9.66, 2.72, 11.18], [-11.59, 1.34, 11.15], [-11.59, 0.0, 13.09], [-9.66, 4.1, 13.09], [-9.66, 2.73, 15.02], [-11.59, 1.37, 15.02], [-11.59, 0.0, 16.96], [-9.66, 4.1, 16.96], [-9.66, 2.73, 18.89], [-11.59, 1.37, 18.89], [-11.58, 5.42, 20.81], [-9.65, 4.03, 20.91], [-9.56, 2.54, 22.81], [-11.62, 1.34, 22.72], [-11.78, 0.14, 24.72], [-9.16, 3.03, 25.1], [-5.8, 2.33, 7.74], [-7.73, 1.22, 7.13], [-7.73, 0.0, 9.15], [-5.8, 4.1, 9.25], [-5.79, 2.72, 11.18], [-7.73, 1.34, 11.15], [-7.73, 0.0, 13.09], [-5.8, 4.1, 13.09], [-5.8, 2.73, 15.02], [-7.73, 1.37, 15.02], [-7.73, 0.0, 16.96], [-5.8, 4.1, 16.96], [-5.8, 2.73, 18.89], [-7.73, 1.37, 18.89], [-7.71, 5.39, 20.77], [-5.79, 4.06, 20.83], [-5.82, 2.72, 22.79], [-7.65, 1.17, 22.73], [-7.77, 5.34, 24.74], [-5.59, 4.12, 24.73], [-1.94, 2.33, 7.74], [-3.87, 1.22, 7.13], [-3.86, 0.0, 9.15], [-1.93, 4.1, 9.25], [-1.93, 2.72, 11.18], [-3.86, 1.34, 11.15], [-3.86, 0.0, 13.09], [-1.93, 4.1, 13.09], [-1.93, 2.73, 15.02], [-3.86, 1.37, 15.02], [-3.86, 0.0, 16.96], [-1.93, 4.1, 16.96], [-1.93, 2.73, 18.89], [-3.86, 1.37, 18.89], [-3.88, 0.02, 20.8], [-1.94, 4.16, 20.79], [-1.94, 2.93, 22.79], [-3.81, 1.49, 22.63], [-3.87, 0.33, 24.62], [-1.89, 4.05, 24.95], [-13.53, 2.33, 7.74], [-0.0, 1.22, 7.13], [-0.0, 0.0, 9.15], [-13.52, 4.1, 9.25], [-13.52, 2.72, 11.18], [-15.45, 1.34, 11.15], [0.0, 0.0, 13.09], [-13.52, 4.1, 13.09], [-13.52, 2.73, 15.02], [0.0, 1.37, 15.02], [0.0, 0.0, 16.96], [-13.52, 4.1, 16.96], [-13.52, 2.73, 18.89], [0.0, 1.37, 18.89], [-0.01, 0.02, 20.81], [-13.53, 4.1, 20.86], [-13.53, 2.77, 22.84], [-0.06, 1.5, 22.65], [-0.59, 0.79, 24.78], [-13.59, 3.82, 24.96], [-4.15, 3.18, 36.07], [-4.85, 4.67, 33.85], [-4.15, 3.18, 31.5], [-4.84, 4.64, 29.12], [-4.13, 3.04, 26.66], [-6.96, 3.68, 36.07], [-7.66, 5.17, 33.85], [-6.96, 3.68, 31.5], [-7.64, 5.2, 29.21], [-7.0, 3.64, 26.83], [-5.55, 0.7, 36.07], [-6.26, 2.19, 33.85], [-5.56, 0.7, 31.5], [-6.24, 2.18, 29.16], [-5.59, 0.6, 26.8], [-9.77, 4.18, 36.07], [-10.47, 0.2, 33.85], [-9.77, 4.18, 31.5], [-10.48, 0.3, 29.24], [-9.82, 4.53, 26.9], [-8.36, 1.2, 36.07], [-9.07, 2.69, 33.85], [-8.37, 1.2, 31.5], [-9.06, 2.77, 29.22], [-8.41, 1.35, 26.91], [-12.58, 4.67, 36.07], [-13.28, 0.7, 33.85], [-12.58, 4.67, 31.5], [-13.3, 0.71, 29.23], [-12.55, 4.75, 27.04], [-11.17, 1.69, 36.07], [-11.88, 3.18, 33.85], [-11.18, 1.69, 31.5], [-11.86, 3.2, 29.22], [-11.14, 1.92, 26.82], [-15.39, 5.17, 36.07], [-0.64, 1.2, 33.85], [-15.39, 5.17, 31.5], [-0.65, 1.1, 29.21], [-15.3, 4.86, 26.81], [-13.98, 2.19, 36.07], [-14.69, 3.68, 33.85], [-13.99, 2.19, 31.5], [-14.68, 3.61, 29.18], [-13.94, 2.0, 26.78], [-2.74, 0.2, 36.07], [-3.45, 1.69, 33.85], [-2.75, 0.2, 31.5], [-3.47, 1.66, 29.16], [-2.64, 0.11, 26.93], [-1.34, 2.69, 36.07], [-2.04, 4.18, 33.85], [-1.34, 2.69, 31.5], [-2.05, 4.1, 29.21], [-1.28, 2.46, 26.88]], "largest_force_eV_per_A": 0.052}, "notes_on_the_results": {"warnings": ["The joined cell has rearranged, moving an atom of P in AlP by 1.2 Å, and another search could end elsewhere."]}, "run_times": ["structure search with the learned potential PET-MAD and D3 (135 atoms): 305 s on 16 vCPUs (AMD EPYC).", "r²SCAN+rVV10 potentials and edges of a bulk crystal in our DFT code (2 atoms): 12 s on 16 vCPUs (AMD EPYC).", "HSE06 band edges of a bulk crystal in our DFT code (2 atoms): 4 s on 16 vCPUs (AMD EPYC).", "r²SCAN+rVV10 relaxation of a slab in our DFT code, 3 runs (55 to 135 atoms): 27 to 540 s each on 16 vCPUs (AMD EPYC, Intel Xeon).", "r²SCAN+rVV10 single point of a slab in our DFT code, 3 runs (55 to 135 atoms): 21 to 199 s each on 16 vCPUs (AMD EPYC, Intel Xeon)."]}